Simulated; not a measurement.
{"property": "the segregation of a surface solute to a step, and its effect on the step's energy", "crystal": "fcc Ir", "terrace": "(111)", "step": "the B step (close-packed, with a triangular microfacet)", "guest": "Ag", "series": ["Solutes at the B step (close-packed, with a triangular microfacet) on Ir(111), by the guest", "Ag as a solute at steps, by the surface and its step"], "method": "Plane-wave PAW DFT in VASP 6.6.1, in r²SCAN+rVV10, PBEsol and RPBE, with the datasets Ag and Ir (made for PBE), a cutoff of 400 eV and 0.3 eV of first-order Methfessel–Paxton smearing, from which the energies are extrapolated to none. In rVV10, b is 11.95. PBEsol relaxed the atoms, keeping their symmetry, until no force passed 0.018 eV/Å, with rough real-space projectors and 8 k-points in the whole zone. Each method's energy is a single point on that structure, stretched to the method's own bulk lattice, on 18 k-points in PBEsol and as dense a mesh in the others. The runs have no spin. There is no spin–orbit, zero-point or thermal term. No reconstruction was tried, though some real faces and edges have one. The slab is a (332) vicinal face of 81 atoms, about 5 layers thick with its lowest 39 atoms held, whose terraces are 12.5 Å wide. It has one guest in each 8.1 Å along the steps. All sites share that cell and k-mesh, and the single points have a dipole correction.", "definitions": "The guest took the place of one Ir atom in the top layer: in the terrace's middle, in the step's edge, or in its foot, which is the lower terrace's first bare row. It was also added against the step, where the next row would begin, and in each sort of hollow in the terrace's middle. Those slabs have one more Ir atom, which is counted at the bulk metal's energy, as if it came from a kink. Deeper sites, kinks and pairs of guests weren't tried, and any of them may lie lower. The binding is the lowest energy in the terrace's middle less the lowest at the step, so a positive one means that the guest gathers at steps. The ratio of occupancies is the Boltzmann factor of that alone, for dilute guests in equilibrium. The change in the step's energy is for moving one guest from the terraces to each 8.1 Å of step. Distances are PBEsol's, with the edge and the terrace's plane taken at the unrelaxed sites, and neighbours' coordinates are along the step, across it towards the lower terrace, and up from the terrace. A change in the work function is from the clean slab's, is converged only to about 0.04 eV, and is left out where a run's density hadn't settled enough for that.", "known_errors": "This method missed our check against 30 observations of whether a guest gathers at steps, which asked it to beat always guessing steps. The sign of r²SCAN+rVV10's binding was right in 27 of the 29 that it was run on, and PBEsol's and RPBE's in 28 of 30, exactly as many as by that guess. Every wrong sign was that of a binding within about 0.06 eV of zero, and r²SCAN+rVV10's for Fe in Pt compared unlike magnetic states. The test is weak: only two of the observed guests stay on terraces, several were seen as rows and not as single atoms, and it doesn't test the binding's size. Those counts are for our usual k-mesh. On a denser one, r²SCAN+rVV10's binding of S on Cu(100) goes from just under zero to 0.02 eV, which makes that sign wrong too. The cell's size is the largest numerical error that we found. In PBEsol tests of guests on Cu, Mo and Ru, terraces about 1.5 times as wide moved the binding by 0.01 to 0.12 eV, which is 5 to 40% of those over 0.1 eV. From five to seven layers, that of Cu in Mo ranged from 0.30 to 0.35 eV. From five to eight, that of In in Cu fell from 0.13 to 0.09 eV, though on a denser k-mesh only from 0.11 to 0.10. Denser meshes moved four guests' bindings by at most 0.02 eV (17%), but that of S on a thinner slab of Cu(100) from 0.03 to 0.06 eV. For 40 guests on Cu and Ag that we chose for their sensitivity to the mesh, one 1.4 times as dense each way as our usual one moved the bindings by a median of 0.03 eV and by at most 0.05 eV, and those over 0.1 eV by 4 to 30%. On Al, a mesh 1.7 times as dense each way as our usual one moved them by up to 0.05 eV, which took that of Ag from 0.25 to 0.20 eV (20%). Relaxing in each method moved those of In and O on Cu, which have no spin, by under 0.01 eV (5%). In r²SCAN+rVV10 it lowered that of Mo in Cu, whose moment differs between methods, by 0.03 eV (19%). Randomly moved starts found no lower site in four cases.", "binding_to_the_step_eV": {"r²SCAN+rVV10": 0.51, "PBEsol": 0.54, "RPBE": 0.3}, "agreement": "The methods agree on its sign, and their range is 53% of their mean.", "energies_relative_to_that_in_the_terrace_eV": {"in the edge": {"r²SCAN+rVV10": -0.58, "PBEsol": -0.59, "RPBE": -0.55}, "in the foot": {"r²SCAN+rVV10": 0.96, "PBEsol": 0.95, "RPBE": 0.95}, "added against the step": {"r²SCAN+rVV10": -0.58, "PBEsol": -0.59, "RPBE": -0.63}, "added on the terrace": {"r²SCAN+rVV10": -0.07, "PBEsol": -0.05, "RPBE": -0.33}}, "lowest_at_the_step": {"r²SCAN+rVV10": "in the edge, or added against the step, within 0.05 eV", "PBEsol": "added against the step, or in the edge, within 0.05 eV", "RPBE": "added against the step"}, "check_of_the_k_mesh": "On the relaxations' mesh, which is about 1.5 times as coarse each way, PBEsol's binding changes by -2 meV (0%), and its energies relative to the terrace by up to 33 meV. The values' own mesh usually errs by much less.", "log10_of_the_ratio_of_the_best_step_site's_occupancy_to_the_best_terrace_site's": {"25 °C": {"r²SCAN+rVV10": 8.6, "PBEsol": 9.1, "RPBE": 5.1}, "200 °C": {"r²SCAN+rVV10": 5.4, "PBEsol": 5.8, "RPBE": 3.2}, "400 °C": {"r²SCAN+rVV10": 3.8, "PBEsol": 4.0, "RPBE": 2.3}}, "change_in_the_step's_energy_at_this_coverage_meV_per_ang": {"r²SCAN+rVV10": -62, "PBEsol": -66, "RPBE": -36}, "clean_step_energy_from_thicker_slabs_meV_per_ang": {"r²SCAN+rVV10": 237, "PBEsol": 239, "RPBE": 188}, "sites": [{"site": 1, "place": "in the terrace", "nearest_atoms": "6 Ir of the terrace at 2.77 to 2.79 Å and 3 Ir beneath the surface at 2.99 to 3.01 Å", "above_the_terrace's_plane_ang": 0.34, "energy_relative_to_that_in_the_terrace_eV": {"r²SCAN+rVV10": 0.0, "PBEsol": 0.0, "RPBE": 0.0}, "change_in_the_work_function_eV": {"PBEsol": -0.04}, "neighbours_from_the_guest_ang": ["Ir 1.39 -2.36 -0.41", "Ir -1.39 -2.36 -0.41", "Ir 1.37 2.38 -0.42", "Ir -1.37 2.38 -0.42", "Ir 2.76 -0.01 -0.42", "Ir -2.76 -0.01 -0.42", "Ir 1.34 0.77 -2.56", "Ir -1.34 0.77 -2.56", "Ir 0.00 -1.57 -2.57"]}, {"site": 2, "place": "in the edge", "nearest_atoms": "2 Ir of the edge at 2.80 Å, 2 Ir of the terrace at 2.81 Å, 2 Ir of the foot at 2.82 Å and 1 Ir beneath the surface at 2.85 Å", "beyond_the_edge_ang": 0.02, "above_the_edge_ang": 0.14, "energy_relative_to_that_in_the_terrace_eV": {"r²SCAN+rVV10": -0.58, "PBEsol": -0.59, "RPBE": -0.55}, "neighbours_from_the_guest_ang": ["Ir 2.78 -0.19 -0.26", "Ir -2.78 -0.19 -0.26", "Ir -1.37 -2.44 -0.22", "Ir 1.37 -2.44 -0.22", "Ir -1.36 0.80 -2.34", "Ir 1.36 0.80 -2.34", "Ir 0.00 -1.59 -2.37"]}, {"site": 3, "place": "in the foot", "nearest_atoms": "2 Ir of the edge at 2.69 Å, 2 Ir of the terrace at 2.70 Å, 2 Ir of the foot at 2.76 Å and 5 Ir beneath the surface at 2.81 to 2.93 Å", "beyond_the_edge_ang": 0.92, "above_the_edge_ang": -2.06, "energy_relative_to_that_in_the_terrace_eV": {"r²SCAN+rVV10": 0.96, "PBEsol": 0.95, "RPBE": 0.95}, "neighbours_from_the_guest_ang": ["Ir 1.39 -1.13 2.01", "Ir -1.39 -1.13 2.01", "Ir 1.40 2.30 -0.22", "Ir -1.40 2.30 -0.22", "Ir 2.75 -0.08 -0.06", "Ir -2.75 -0.08 -0.06", "Ir 1.37 0.62 -2.38", "Ir -1.37 0.62 -2.38", "Ir 1.36 -2.52 -0.18", "Ir -1.36 -2.52 -0.18", "Ir 0.00 -1.72 -2.37"]}, {"site": 4, "place": "added against the step", "nearest_atoms": "1 Ir of the foot at 2.71 Å, 2 Ir of the terrace at 2.80 Å and 2 Ir of the edge at 2.81 Å", "beyond_the_edge_ang": 2.31, "above_the_edge_ang": 0.02, "energy_relative_to_that_in_the_terrace_eV": {"r²SCAN+rVV10": -0.58, "PBEsol": -0.59, "RPBE": -0.63}, "change_in_the_work_function_eV": {"PBEsol": -0.18}, "neighbours_from_the_guest_ang": ["Ir 0.00 -1.53 -2.24", "Ir -1.37 0.85 -2.28", "Ir 1.37 0.85 -2.28", "Ir -1.37 -2.45 -0.11", "Ir 1.37 -2.45 -0.11"]}, {"site": 5, "place": "added on the terrace, in an fcc hollow", "nearest_atoms": "3 Ir of the terrace at 2.70 to 2.71 Å", "above_the_terrace's_plane_ang": 2.12, "energy_relative_to_that_in_the_terrace_eV": {"r²SCAN+rVV10": -0.07, "PBEsol": -0.05, "RPBE": -0.33}, "neighbours_from_the_guest_ang": ["Ir 1.39 0.80 -2.18", "Ir -1.39 0.80 -2.18", "Ir 0.00 -1.61 -2.18"]}, {"site": 6, "place": "added on the terrace, in an hcp hollow", "nearest_atoms": "3 Ir of the terrace at 2.71 Å", "above_the_terrace's_plane_ang": 2.13, "energy_above_this_place's_lowest_in_the_relaxations_eV": {"PBEsol": 0.05}}], "clean_slab_in_PBEsol": {"work_function_eV": 5.41, "atom_of_the_terrace": {"neighbours_within_3.3_ang": 9, "filled_d_states'_centre_relative_to_the_Fermi_level_eV": -3.15}, "atom_of_the_foot": {"neighbours_within_3.3_ang": 11, "filled_d_states'_centre_relative_to_the_Fermi_level_eV": -3.54}, "atom_of_the_edge": {"neighbours_within_3.3_ang": 7, "filled_d_states'_centre_relative_to_the_Fermi_level_eV": -2.91}}, "bulk_lattices_ang": {"r²SCAN+rVV10": {"a": 3.848}, "PBEsol": {"a": 3.835}, "RPBE": {"a": 3.888}}, "doubts": ["Some of these results are doubtful; see the notes after them."], "notes_on_the_results": {"doubts": ["The single points leave forces of up to 0.46 eV/Å in RPBE, so relaxing further in that method would change the energy more than usual."]}, "run_times": ["r²SCAN+rVV10 fit of a bulk lattice, in VASP (1 atoms): 113 s on 16 vCPUs (AMD EPYC).", "PBEsol fit of a bulk lattice, in VASP (1 atoms): 34 s on 16 vCPUs (AMD EPYC).", "RPBE fit of a bulk lattice, in VASP (1 atoms): 33 s on 16 vCPUs (AMD EPYC).", "PBEsol relaxation of a slab, in VASP (27 atoms): 611 s on 16 vCPUs (AMD EPYC).", "PBEsol relaxation of a slab, in VASP, 6 runs (81 to 82 atoms): 560 to 1,709 s each on 32 vCPUs (AMD EPYC).", "PBEsol single point of a slab, in VASP, 7 runs (81 to 82 atoms): 722 to 1,291 s each on 32 vCPUs (AMD EPYC).", "r²SCAN+rVV10 single point of a slab, in VASP, 5 runs (81 to 82 atoms): 1,365 to 2,103 s each on 32 vCPUs (AMD EPYC).", "RPBE single point of a slab, in VASP, 5 runs (81 to 82 atoms): 1,032 to 1,469 s each on 32 vCPUs (AMD EPYC)."]}